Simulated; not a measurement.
{"formula": "Zr7Co2Se2", "space_group": "Imm2", "property": "Bader charges", "method": {"name": "r²SCAN, with Bader's analysis of the density", "program": "our DFT code", "known_error": "In our tests on over 100 crystals, our DFT code's and VASP's mean charges of an element differed by 0.01 e in the median, and by about 0.3 e at most, in perchlorates, where our DFT code's match a calculation with all the electrons."}, "notes": ["Sites are numbered by element in the order of the structure's list, and are given only where an element's atoms differ by 0.05 e or more.", "A Bader charge is not an oxidation state: in a salt it's usually smaller, and in an alloy it also counts how the atoms share the space.", "Our own script averages the atoms' charges, and gives any maximum of the density on a bond between two like atoms of a non-metal or metalloid to those atoms.", "Electrons between the atoms, as in an electride, count as an atom's unless the density has a maximum there."], "caution": "The crystal's structure or ground state is in some doubt; see the notes after the results.", "values": {"mean_charges_e": {"Zr": 1.07, "Co": -2.22, "Se": -1.53}, "charges_of_unlike_sites_e": {"Zr1": 0.7, "Zr2": 1.17, "Zr3": 1.01, "Zr4": 1.22}, "mean_basin_volumes_Å3": {"Zr": 17.3, "Co": 22.0, "Se": 25.2}}, "structure": {"cell": {"a": 3.509, "b": 14.027, "c": 8.75}, "sites": [["Zr", "2a", 0, 0, 0], ["Zr", "4d", 0, 0.1282, 0.4199], ["Zr", "4d", 0, 0.3175, 0.6251], ["Zr", "4d", 0, 0.3543, 0.2621], ["Co", "4d", 0, 0.2406, 0.9346], ["Se", "2a", 0, 0, 0.67], ["Se", "2b", 0, 0.5, 0.7588]], "relaxed_in": "r²SCAN", "starting_structure": "a guess, made by putting other elements into another crystal's structure, and relaxing or resizing it with learned potentials"}, "ground_state": {"method": "r²SCAN", "program": "our DFT code", "energy_above_hull_meV_per_atom": 9, "magnetic_order": "antiferromagnetic", "kind_of_order_is_decided_in_this_method": false}, "notes_on_the_results": {"notes": ["The remaining notes are on the crystal's structure and ground state.", "The magnetic order is undecided, since the lowest states are too close to rank with confidence. DFT often gives a metal weak moments that the real one lacks, so this one's may not be real."]}, "run_times": {"this_property": ["Our DFT code, r²SCAN single point with Bader charges (22 atoms, 320 k-points, spin-polarised): 5.0 min on 16 vCPUs (AMD EPYC)."]}}